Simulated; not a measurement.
{"formula": "FrPH2", "space_group": "Pmmn", "property": "Bader charges", "method": {"name": "r²SCAN+rVV10, with Bader's analysis of the density", "program": "our DFT code", "known_error": "In our tests on over 100 crystals, our DFT code's and VASP's mean charges of an element differed by 0.01 e in the median, and by about 0.3 e at most, in perchlorates, where our DFT code's match a calculation with all the electrons."}, "notes": ["A Bader charge is not an oxidation state: in a salt it's usually smaller, and in an alloy it also counts how the atoms share the space.", "Our own script averages the atoms' charges, and gives any maximum of the density on a bond between two like atoms of a non-metal or metalloid to those atoms.", "The values leave out spin–orbit coupling.", "The remaining notes are on the crystal's structure and ground state.", "Nearly all the compounds of Fr from which the hull is built are copies of like elements' compounds, so a missing competing phase is likelier than usual.", "The gap in r²SCAN+rVV10 is typically 20 to 30% too narrow, by our tests."], "values": {"mean_charges_e": {"Fr": 0.8, "P": 0.32, "H": -0.56}, "mean_basin_volumes_Å3": {"Fr": 46.9, "P": 35.0, "H": 11.9}}, "structure": {"origin_choice": 2, "cell": {"a": 4.648, "b": 6.041, "c": 7.696}, "sites": [["Fr", "2a", 0.25, 0.25, 0.2324], ["P", "2a", 0.25, 0.25, 0.7501], ["H", "4f", 0.0267, 0.25, 0.6227]], "relaxed_in": "r²SCAN+rVV10", "starting_structure": "a guess, made by putting other elements into another crystal's structure, with its cell estimated from like compounds, by learned potentials and a fit to DFT's volumes"}, "ground_state": {"method": "r²SCAN+rVV10", "program": "our DFT code", "energy_above_hull_meV_per_atom": 0, "magnetic_order": "none"}, "notes_on_the_results": {"notes": ["The basins leave out 2% of the cell, where the density is under 0.001 electrons per bohr³."]}, "run_times": {"this_property": ["Our DFT code, r²SCAN+rVV10 single point with Bader charges (8 atoms, 180 k-points): 19 s on 4 vCPUs (Intel Xeon)."]}}